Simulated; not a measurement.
{"material": "P-3m1 SrZn₂As₂(10-11) on I4/mmm Sr₄P₂O(110)", "family": "junctions of semiconductors and insulators", "design": {"substrate": "Sr4P2O", "film": "SrZn2As2", "fit": 1}, "method": "One abrupt interface between two stoichiometric slabs in vacuum, at 0 K, with the film strained to the substrate. Each crystal was relaxed beforehand in r²SCAN+rVV10 in VASP. The learned potential PET-MAD ranked its faces and endings, and with D3 chose the arrangement, and but for a ferromagnet set the film's thinning and inner displacements and each slab's far face, which DFT holds as they are. r²SCAN+rVV10 in our DFT code (PAW, 480 eV, dipole correction) relaxed up to 6 Å on each side of the interface, and the same atoms of each slab alone, for up to three pairs of endings. The values are those of the pair with the highest work of separation less what its two cuts cost in the potential. Band edges are those of the unstrained bulk crystals in HSE06, plus any spin–orbit shift from r²SCAN in VASP, lined up by the atoms' potentials in each slab's middle, and followed to the interface along any field there.", "check_against_measurements": {"summary": "The valence offsets were compared with published measurements on 103 pairs, whatever face was measured, and the conduction offsets on 40, many of them derived from measured gaps. They were 0.91 and 0.93 eV off (root mean square). Half of the valence offsets were within 0.38 eV, but 19 missed by over 1 eV, and the worst by 3.9 eV. Sorted afterwards, those with a face that is said to be made neutral by a partly filled plane, or with a warning of a field, did no better than predicting no change, and those with a gap of over 6 eV were about 1.2 eV off. The work and the dipole are unchecked. About a fifth of the library was added after this comparison: most of its magnets, ordered alloys and semimetals, every crystal of over 24 atoms, and those with Pr, Nd or a noble gas.", "properties": {"valence offset": {"bar": "missed, with a mean error in a change of 0.92 eV, against a bar of 0.35 and 1.76 for predicting no change", "least_change_taken_as_resolved": "0.95 eV"}, "conduction offset": {"bar": "missed, with a mean error in a change of 0.70 eV, against a bar of 0.35 and 1.42 for predicting no change", "least_change_taken_as_resolved": "0.95 eV"}}}, "known_limit": "An outer plane is only partly filled on Sr₄P₂O(110) (which keeps Sr of a plane of Sr₂). Such a face's bare levels may be far from a real surface's, and so may the line-up where the crystals hardly bond. The comparison with measurements didn't count these among its partly filled polar planes. Our DFT code often warns that a k-mesh, which is shifted off Γ, lacks the crystal's symmetry. For 107 bulk crystals with that warning, the HSE06 gaps were within 0.1 eV of VASP's. Its effect on the slabs is untested.", "warnings": ["Nothing tests whether the two crystals would react, or whether this interface could be grown. Other faces, endings or oxygen contents can give very different values."], "substrate": {"formula": "Sr4P2O", "space_group": "I4/mmm", "lattice_lengths_A": [4.796, 4.796, 15.947], "face": "(110)", "cells_in_the_ending": 1, "outer_planes_before_relaxing": "Sr, Sr₂P₂O at 1.7 Å", "hse06_gap_eV": 1.91, "spin_orbit_coupling_included": true, "bare_ionisation_energy_eV": 2.52, "bare_electron_affinity_eV": 0.61}, "film": {"formula": "SrZn2As2", "space_group": "P-3m1", "lattice_lengths_A": [4.202, 4.202, 7.247], "face": "(10-11)", "cells_in_the_ending": 1, "outer_planes_before_relaxing": "Zn, SrAs at 0.9 Å, As at 1.2 Å, Zn at 1.9 Å", "hse06_gap_eV": 1.09, "spin_orbit_coupling_included": true, "bare_ionisation_energy_eV": 3.92, "bare_electron_affinity_eV": 2.83}, "fit": "3 cells of SrZn₂As₂(10-11) on 2 of Sr₄P₂O(110), with [2-1-1-3] along [1-1-1], in 108.2 Å² and 203 atoms; the film is strained by +3.5% and +2.2% in the plane and −1.1% along its normal", "values": {"valence_offset_eV": 0.47, "conduction_offset_eV": -0.35, "work_of_separation_J_per_m2": 0.92, "shortest_distance_across_A": 2.3, "interface_dipole_eV": 1.87, "alignment": "straddling (type I), with the lower conduction edge in SrZn₂As₂ and the higher valence edge in SrZn₂As₂"}, "standard_errors": {}, "definitions": {"valence_offset_eV": "The film's valence edge less the substrate's.", "conduction_offset_eV": "The film's conduction edge less the substrate's.", "work_of_separation_J_per_m2": "The energy to part the interface into two relaxed slabs, with the film still strained.", "shortest_distance_across_A": "The shortest distance between an atom of the substrate and one of the film.", "interface_dipole_eV": "How far joining raises the film's levels against the substrate's, from where a common vacuum level puts them."}, "search": ["the learned potential PET-MAD, with D3's dispersion, relaxed 32 placings, and has a work of separation of 0.98 J/m² for this one", "Sr₄P₂O ends, before relaxing and in one cell of its face, in Sr, Sr₂P₂O at 1.7 Å", "SrZn₂As₂ ends, before relaxing and in one cell of its face, in Zn, SrAs at 0.9 Å, As at 1.2 Å, Zn at 1.9 Å"], "other_endings": [], "bonding": "shortest distance across 2.30 Å (Zn–P, the film's atom first); contacts within 1.17 times their covalent radii and 0.7 Å of both atoms' shortest: Zn–P 1.8 per nm² at 2.30–2.47 Å, As–Sr 7.4 per nm² at 2.86–3.44 Å, Zn–Sr 2.8 per nm² at 3.16–3.30 Å, Sr–P 1.8 per nm² at 3.20–3.50 Å, Sr–Sr 1.8 per nm² at 3.27–3.71 Å", "structure": {"cell_A": [[3.391, 7.974, 0.0], [-10.174, 7.974, 0.0], [0.0, 0.0, 60.48]], "symbols": "Sr Sr Sr P P O Sr Sr Sr Sr P P O Sr Sr Sr Sr P P O Sr Sr Sr Sr P P O Sr Sr Sr Sr P P O Sr Sr Sr Sr P P O Sr Sr Sr Sr P P O Sr Sr Sr Sr P P O Sr Sr Sr Sr P P O Sr Sr Sr Sr P P O Sr Sr Sr Sr P P O Sr Sr Sr Sr P P O Sr Sr Sr Sr P P O Sr Sr Sr Sr P P O Sr Zn As Sr As Zn Zn As Sr As Zn Zn As Sr As Zn Zn As Sr As Zn Zn As Sr As Zn Zn As Sr As Zn Zn As Sr As Zn Zn As Sr As Zn Zn As Sr As Zn Zn As Sr As Zn Zn As Sr As Zn Zn As Sr As Zn Zn As Sr As Zn Zn As Sr As Zn Zn As Sr As Zn Zn As Sr As Zn Zn As Sr As Zn Zn As Sr As Zn Zn As Sr As Zn Zn As Sr As Zn Zn As Sr As Zn", "substrate_atoms": 98, "positions_from_the_learned_potential_A": [[-5.52, 7.96, 7.94], [0.07, 2.72, 9.57], [-6.7, 13.22, 9.57], [0.17, 5.71, 9.55], [-6.61, 10.22, 9.54], [3.23, 7.96, 9.23], [-8.31, 7.97, 10.72], [-4.92, 7.97, 11.19], [-6.83, 10.73, 12.74], [-0.04, 5.22, 12.74], [-6.71, 13.77, 12.74], [0.07, 2.17, 12.74], [-6.8, 7.97, 12.68], [-5.09, 7.97, 14.38], [-8.48, 7.97, 14.38], [-0.0, 2.79, 16.08], [-6.78, 13.16, 16.08], [-0.0, 5.82, 16.08], [-6.78, 10.13, 16.08], [0.0, 0.0, 16.08], [-8.48, 7.97, 17.77], [-5.09, 7.97, 17.77], [-6.78, 10.76, 19.47], [-0.0, 5.18, 19.47], [-6.78, 13.79, 19.47], [0.0, 2.15, 19.47], [-6.78, 7.97, 19.47], [-5.09, 7.97, 21.16], [-8.48, 7.97, 21.16], [-0.0, 2.79, 22.86], [-6.78, 13.16, 22.86], [-0.0, 5.82, 22.86], [-6.78, 10.13, 22.86], [0.0, 0.0, 22.86], [-8.48, 7.97, 24.56], [-5.09, 7.97, 24.56], [-6.85, 10.83, 26.25], [-0.1, 5.18, 26.27], [-6.71, 13.8, 26.15], [0.03, 2.15, 26.19], [-6.77, 7.86, 26.26], [-4.86, 7.98, 27.68], [-8.37, 7.96, 28.07], [0.14, 2.66, 29.51], [-6.59, 13.33, 29.77], [0.0, 5.69, 29.52], [-6.81, 10.36, 29.32], [3.34, 7.88, 29.58], [-5.74, 8.09, 30.65], [1.26, 7.96, 7.94], [-3.32, 10.7, 9.57], [-3.31, 5.25, 9.57], [-6.61, 5.71, 9.55], [0.17, 10.22, 9.54], [-3.55, 7.96, 9.23], [-1.53, 7.97, 10.72], [1.86, 7.97, 11.19], [-3.44, 2.75, 12.74], [-3.43, 13.19, 12.74], [-3.32, 5.8, 12.74], [-3.32, 10.15, 12.74], [-0.02, 7.97, 12.68], [1.7, 7.97, 14.38], [-1.7, 7.97, 14.38], [-3.39, 10.76, 16.08], [-3.39, 5.18, 16.08], [-6.78, 5.82, 16.08], [0.0, 10.13, 16.08], [-3.39, 7.97, 16.08], [-1.7, 7.97, 17.77], [1.7, 7.97, 17.77], [-3.39, 2.79, 19.47], [-3.39, 13.16, 19.47], [-3.39, 5.82, 19.47], [-3.39, 10.13, 19.47], [-0.0, 7.97, 19.47], [1.7, 7.97, 21.16], [-1.7, 7.97, 21.16], [-3.39, 10.76, 22.86], [-3.39, 5.18, 22.86], [-6.78, 5.82, 22.86], [0.0, 10.13, 22.86], [-3.39, 7.97, 22.86], [-1.7, 7.97, 24.56], [1.7, 7.97, 24.56], [-3.43, 2.75, 26.24], [-3.42, 13.16, 26.22], [-3.33, 5.8, 26.2], [-3.33, 10.14, 26.19], [-0.03, 7.99, 26.29], [1.84, 7.88, 27.77], [-1.54, 7.98, 28.26], [-3.39, 10.65, 29.62], [-3.3, 5.29, 29.53], [-6.64, 5.64, 29.4], [0.17, 10.25, 29.37], [-3.55, 8.08, 29.71], [1.47, 7.93, 31.06], [-2.08, 3.06, 52.54], [2.24, 8.72, 52.42], [-0.89, 8.18, 52.27], [-0.63, 4.98, 52.13], [0.39, 2.77, 51.22], [1.95, 8.35, 49.93], [-0.5, 8.69, 49.22], [-0.26, 5.47, 49.02], [-0.02, 2.26, 48.82], [-2.48, 2.62, 48.12], [-0.8, 8.29, 46.73], [0.16, 6.01, 45.99], [0.39, 2.79, 45.81], [-2.77, 2.24, 45.64], [1.58, 7.93, 44.9], [-0.13, 5.62, 43.51], [0.83, 3.34, 42.77], [-2.33, 2.78, 42.6], [1.3, 7.54, 42.43], [-1.14, 7.92, 41.69], [0.55, 2.95, 40.3], [-1.89, 3.33, 39.56], [1.73, 8.09, 39.38], [-1.42, 7.53, 39.21], [-0.47, 5.25, 38.47], [-2.17, 2.94, 37.08], [2.17, 8.64, 36.42], [-0.99, 8.06, 36.21], [-0.78, 4.85, 35.91], [0.25, 2.61, 35.25], [1.62, 8.84, 34.11], [-0.62, 8.68, 33.17], [-0.47, 5.22, 32.72], [-0.11, 2.11, 32.74], [-0.08, 10.65, 31.64], [-8.86, 8.38, 52.54], [-4.54, 14.03, 52.42], [-7.67, 13.5, 52.27], [-7.41, 10.3, 52.13], [-6.39, 8.08, 51.22], [-4.83, 13.67, 49.93], [-7.28, 14.01, 49.22], [-7.04, 10.78, 49.02], [-6.81, 7.58, 48.82], [-9.26, 7.94, 48.12], [-7.58, 13.6, 46.73], [-6.62, 11.32, 45.99], [-6.39, 8.11, 45.81], [-9.55, 7.55, 45.64], [-5.2, 13.24, 44.9], [-6.91, 10.94, 43.51], [-5.95, 8.65, 42.77], [-9.11, 8.1, 42.6], [-5.49, 12.86, 42.43], [-7.92, 13.23, 41.69], [-6.24, 8.27, 40.3], [-8.67, 8.64, 39.56], [-5.05, 13.4, 39.38], [1.97, 4.87, 39.21], [-7.25, 10.56, 38.47], [-8.96, 8.26, 37.08], [-4.66, 13.87, 36.37], [-7.8, 13.41, 36.09], [-7.52, 10.18, 36.0], [-6.57, 7.85, 35.5], [-5.01, 13.32, 33.91], [-7.35, 13.77, 32.95], [-7.18, 10.63, 32.86], [-6.95, 7.36, 33.14], [-9.32, 7.82, 32.81], [-5.47, 5.72, 52.54], [-1.15, 11.38, 52.42], [-4.28, 10.84, 52.27], [-4.02, 7.64, 52.13], [-3.0, 5.42, 51.22], [-1.44, 11.01, 49.93], [-3.89, 11.35, 49.22], [-3.65, 8.13, 49.02], [-3.42, 4.92, 48.82], [-5.87, 5.28, 48.12], [-4.19, 10.95, 46.73], [-3.23, 8.66, 45.99], [-3.0, 5.45, 45.81], [-6.16, 4.89, 45.64], [-1.81, 10.58, 44.9], [-3.52, 8.28, 43.51], [-2.56, 6.0, 42.77], [-5.72, 5.44, 42.6], [-2.09, 10.2, 42.43], [-4.53, 10.57, 41.69], [-2.85, 5.61, 40.3], [-5.28, 5.99, 39.56], [-1.66, 10.75, 39.38], [-4.81, 10.19, 39.21], [-3.86, 7.91, 38.47], [-5.57, 5.6, 37.08], [-1.25, 11.3, 36.34], [-4.39, 10.73, 36.14], [-4.12, 7.5, 36.02], [-3.24, 5.16, 35.2], [-1.69, 10.95, 33.91], [-4.01, 11.11, 32.9], [-3.55, 7.98, 33.08], [-3.73, 4.92, 32.65], [-6.29, 5.21, 31.84]], "relaxed_positions_A": [[-5.52, 7.96, 7.94], [0.07, 2.72, 9.57], [-6.7, 13.22, 9.57], [0.17, 5.71, 9.55], [-6.61, 10.22, 9.54], [3.23, 7.96, 9.23], [-8.31, 7.97, 10.72], [-4.92, 7.97, 11.19], [-6.83, 10.73, 12.74], [-0.04, 5.22, 12.74], [-6.71, 13.77, 12.74], [0.07, 2.17, 12.74], [-6.8, 7.97, 12.68], [-5.09, 7.97, 14.38], [-8.48, 7.97, 14.38], [0.0, 2.79, 16.08], [-6.78, 13.16, 16.08], [0.0, 5.82, 16.08], [-6.78, 10.13, 16.08], [0.0, 0.0, 16.08], [-8.48, 7.97, 17.77], [-5.09, 7.97, 17.77], [-6.78, 10.76, 19.47], [0.0, 5.18, 19.47], [-6.78, 13.79, 19.47], [0.0, 2.15, 19.47], [-6.78, 7.97, 19.47], [-5.09, 7.97, 21.16], [-8.48, 7.97, 21.16], [0.0, 2.79, 22.86], [-6.78, 13.16, 22.86], [0.0, 5.82, 22.86], [-6.78, 10.13, 22.86], [0.0, 0.0, 22.86], [-8.48, 7.97, 24.56], [-5.09, 7.97, 24.56], [-6.86, 10.83, 26.24], [-0.11, 5.19, 26.26], [-6.72, 13.81, 26.18], [0.04, 2.14, 26.21], [-6.76, 7.84, 26.27], [-4.86, 7.97, 27.68], [-8.38, 7.96, 28.06], [0.15, 2.67, 29.46], [-6.62, 13.34, 29.71], [0.02, 5.71, 29.55], [-6.82, 10.37, 29.33], [3.34, 7.92, 29.59], [-5.78, 8.09, 30.64], [1.26, 7.96, 7.94], [-3.32, 10.7, 9.57], [-3.31, 5.25, 9.57], [-6.61, 5.71, 9.55], [0.17, 10.22, 9.54], [-3.55, 7.96, 9.23], [-1.53, 7.97, 10.72], [1.86, 7.97, 11.19], [-3.44, 2.75, 12.74], [-3.43, 13.19, 12.74], [-3.32, 5.8, 12.74], [-3.32, 10.15, 12.74], [-0.02, 7.97, 12.68], [1.7, 7.97, 14.38], [-1.7, 7.97, 14.38], [-3.39, 10.76, 16.08], [-3.39, 5.18, 16.08], [-6.78, 5.82, 16.08], [0.0, 10.13, 16.08], [-3.39, 7.97, 16.08], [-1.7, 7.97, 17.77], [1.7, 7.97, 17.77], [-3.39, 2.79, 19.47], [-3.39, 13.16, 19.47], [-3.39, 5.82, 19.47], [-3.39, 10.13, 19.47], [0.0, 7.97, 19.47], [1.7, 7.97, 21.16], [-1.7, 7.97, 21.16], [-3.39, 10.76, 22.86], [-3.39, 5.18, 22.86], [-6.78, 5.82, 22.86], [0.0, 10.13, 22.86], [-3.39, 7.97, 22.86], [-1.7, 7.97, 24.56], [1.7, 7.97, 24.56], [-3.44, 2.75, 26.2], [-3.43, 13.16, 26.19], [-3.33, 5.81, 26.23], [-3.33, 10.12, 26.23], [-0.04, 8.0, 26.3], [1.83, 7.89, 27.77], [-1.54, 7.99, 28.28], [-3.45, 10.65, 29.57], [-3.32, 5.28, 29.51], [-6.64, 5.63, 29.43], [0.19, 10.25, 29.39], [-3.57, 8.07, 29.77], [1.48, 7.94, 31.08], [-2.09, 3.05, 52.55], [2.23, 8.71, 52.43], [-0.89, 8.17, 52.28], [-0.63, 4.97, 52.14], [0.38, 2.76, 51.23], [1.94, 8.34, 49.94], [-0.51, 8.68, 49.23], [-0.27, 5.46, 49.03], [-0.03, 2.25, 48.83], [-2.49, 2.61, 48.13], [-0.8, 8.28, 46.74], [0.15, 6.0, 46.0], [0.38, 2.78, 45.82], [-2.77, 2.23, 45.65], [1.58, 7.92, 44.91], [-0.13, 5.61, 43.52], [0.82, 3.33, 42.78], [-2.34, 2.77, 42.61], [1.29, 7.53, 42.44], [-1.14, 7.91, 41.7], [0.54, 2.95, 40.31], [-1.9, 3.32, 39.57], [1.73, 8.08, 39.39], [-1.43, 7.52, 39.22], [-0.47, 5.24, 38.48], [-2.18, 2.94, 37.09], [2.16, 8.64, 36.44], [-0.99, 8.04, 36.21], [-0.79, 4.84, 35.93], [0.28, 2.62, 35.24], [1.62, 8.93, 34.13], [-0.61, 8.69, 33.21], [-0.46, 5.21, 32.67], [-0.08, 2.11, 32.76], [-0.13, 10.64, 31.63], [-8.87, 8.37, 52.55], [-4.55, 14.03, 52.43], [-7.68, 13.49, 52.28], [-7.42, 10.29, 52.14], [-6.4, 8.07, 51.23], [-4.84, 13.66, 49.94], [-7.29, 14.0, 49.23], [-7.05, 10.78, 49.03], [-6.81, 7.57, 48.83], [-9.27, 7.93, 48.13], [-7.59, 13.6, 46.74], [-6.63, 11.31, 46.0], [-6.4, 8.1, 45.82], [-9.55, 7.54, 45.65], [-5.21, 13.23, 44.91], [-6.91, 10.93, 43.52], [-5.96, 8.65, 42.78], [-9.12, 8.09, 42.61], [-5.49, 12.85, 42.44], [-7.93, 13.22, 41.7], [-6.24, 8.26, 40.31], [-8.68, 8.64, 39.57], [-5.06, 13.4, 39.39], [1.96, 4.87, 39.22], [-7.26, 10.56, 38.48], [-8.96, 8.25, 37.09], [-4.67, 13.85, 36.4], [-7.8, 13.39, 36.08], [-7.52, 10.17, 36.01], [-6.58, 7.84, 35.51], [-4.98, 13.31, 33.91], [-7.32, 13.76, 32.97], [-7.16, 10.63, 32.81], [-6.93, 7.37, 33.16], [-9.29, 7.82, 32.83], [-5.48, 5.71, 52.55], [-1.16, 11.37, 52.43], [-4.29, 10.83, 52.28], [-4.03, 7.63, 52.14], [-3.01, 5.41, 51.23], [-1.45, 11.0, 49.94], [-3.9, 11.34, 49.23], [-3.66, 8.12, 49.03], [-3.42, 4.91, 48.83], [-5.88, 5.27, 48.13], [-4.19, 10.94, 46.74], [-3.24, 8.65, 46.0], [-3.01, 5.44, 45.82], [-6.16, 4.88, 45.65], [-1.81, 10.57, 44.91], [-3.52, 8.27, 43.52], [-2.57, 5.99, 42.78], [-5.73, 5.43, 42.61], [-2.1, 10.19, 42.44], [-4.53, 10.57, 41.7], [-2.85, 5.6, 40.31], [-5.29, 5.98, 39.57], [-1.67, 10.74, 39.39], [-4.82, 10.18, 39.22], [-3.86, 7.9, 38.48], [-5.57, 5.59, 37.09], [-1.25, 11.29, 36.37], [-4.4, 10.7, 36.14], [-4.12, 7.49, 36.02], [-3.25, 5.16, 35.2], [-1.67, 10.94, 33.94], [-3.99, 11.12, 32.94], [-3.53, 7.97, 33.0], [-3.73, 4.9, 32.67], [-6.3, 5.21, 31.84]], "largest_force_eV_per_A": 0.036}, "notes_on_the_results": {"warnings": ["In the slab of SrZn₂As₂, the elements' potentials have shifted from the bulk's by amounts that differ by 0.27 eV, and their mean places its edges."]}, "run_times": ["structure search with the learned potential PET-MAD and D3 (203 atoms): 257 s on 16 vCPUs (AMD EPYC).", "r²SCAN+rVV10 potentials and edges of a bulk crystal in our DFT code, 2 runs (5 to 7 atoms): 5 to 6 s each on 16 vCPUs (AMD EPYC).", "HSE06 band edges of a bulk crystal in our DFT code, 2 runs (5 to 7 atoms): 7 to 9 s each on 16 vCPUs (AMD EPYC).", "r²SCAN+rVV10 relaxation of a slab in our DFT code, 3 runs (98 to 203 atoms): 86 to 1,494 s each on 16 vCPUs (AMD EPYC).", "r²SCAN+rVV10 single point of a slab in our DFT code (203 atoms): 306 s on 60 vCPUs (AMD EPYC).", "r²SCAN+rVV10 single point of a slab in our DFT code, 2 runs (98 to 105 atoms): 85 to 103 s each on 16 vCPUs (AMD EPYC)."]}